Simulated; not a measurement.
{"series": "Core-level shifts of B in silicon", "what_changes": "its site, its partner and the charge", "about": "These values are gathered from the members' own records, and the series may have further members that aren't given here. A pair of members is compared in the methods that have both. The methods disagree on it if two put it in opposite orders, each by more than any stated margin, and it's otherwise too close to tell if one is within that margin. Signs are counted likewise. A percentage is null where the mean size is within the margin. Agreement between methods doesn't show that they're right.", "quantities": [{"quantity": "its B 1s shift, against the line of B_Si(-1) in the same crystal, in eV", "methods_and_checks": ["Each is a ΔSCF shift in VASP, with a whole core hole, on r²SCAN's structure in a cell of 216 sites, and is positive for a higher binding energy. A small v is a vacancy. This method missed its lab check: r²SCAN's shifts of hosts' atoms were a mean 56% off those measured for the same bonds at surfaces, at interfaces and in films, mostly too large at charged defects and too small at neutral ones, and its shifts of guests were 89% off. That of Si–H in silicon had the wrong sign, and no metal's line was checked. In our test on one pair of gas molecules, the frozen core of this PAW file for B made the B 1s shift 7% larger than all-electron ΔSCF's in PySCF. With one k-point, atoms that should be alike beside a deep defect in silicon can differ in their places and shifts, and the most shifted of them is the one given. "], "members": [{"member": "As_Si–B_Si(0)", "note": "The B has 3 Si at 2.09 Å and 1 As at 2.19 Å.", "r²SCAN": 0.96, "HSE06": 0.99, "PBEsol": 0.89}, {"member": "B_Si–Bi_Si(0)", "note": "The B has 3 Si at 2.06 to 2.07 Å and 1 Bi at 2.40 Å.", "r²SCAN": 0.67, "HSE06": 0.71, "PBEsol": 0.63}, {"member": "B_Si–Cu_i(0)", "note": "The B has 4 Si at 2.06 to 2.16 Å and 1 Cu at 2.10 Å.", "r²SCAN": 0.85, "HSE06": 0.85, "PBEsol": 0.79}, {"member": "B_Si–F_i(0)", "note": "The B has 4 Si at 2.01 to 2.09 Å.", "r²SCAN": 0.26, "HSE06": 0.26, "PBEsol": 0.24}, {"member": "B_Si–Ge_Si(-1)", "note": "The B has 3 Si at 2.07 Å and 1 Ge at 2.15 Å.", "r²SCAN": 0.08, "HSE06": 0.07, "PBEsol": 0.08}, {"member": "B_Si–H_i(0)", "note": "The B has 1 H at 1.34 Å and 3 Si at 2.07 Å. With the hole the lowest empty level lies only 0.15 eV in PBEsol above the highest filled one, at this k-point, and the far atoms feel only part of the charge that they do of a hole in the perfect crystal (72% in PBEsol). So some charge may have fallen towards that hole, or another final state may lie close by, and this shift is less sure.", "r²SCAN": 0.97, "HSE06": 1.05, "PBEsol": 0.84}, {"member": "B_Si–Li_i(0)", "note": "The B has 4 Si at 2.09 to 2.13 Å and 1 Li at 2.20 Å.", "r²SCAN": 0.65, "HSE06": 0.67, "PBEsol": 0.61}, {"member": "B_Si–Na_i(0)", "note": "The B has 4 Si at 2.07 to 2.18 Å and 1 Na at 2.36 Å.", "r²SCAN": 0.68, "HSE06": 0.71, "PBEsol": 0.65}, {"member": "B_Si–Ni_i(-1)", "note": "The B has 1 Ni at 2.02 Å and 4 Si at 2.03 to 2.14 Å.", "r²SCAN": 0.26, "HSE06": 0.24, "PBEsol": 0.23}, {"member": "B_Si–O_i(-1)", "note": "The B has 4 Si at 2.03 to 2.09 Å.", "r²SCAN": -0.28, "HSE06": -0.28, "PBEsol": -0.25}, {"member": "B_Si–Pt_Si(-1)", "note": "The B has 3 Si at 2.01 to 2.09 Å and 1 Pt at 2.11 Å.", "r²SCAN": -0.36, "HSE06": -0.4, "PBEsol": -0.31}, {"member": "B_Si–Sb_Si(0)", "note": "The B has 3 Si at 2.07 to 2.08 Å and 1 Sb at 2.31 Å.", "r²SCAN": 0.7, "HSE06": 0.73, "PBEsol": 0.65}, {"member": "B_Si–Se_Si(+1)", "note": "The B has 3 Si at 2.08 Å and 1 Se at 2.46 Å. With the hole the lowest empty level lies only 0.12 eV in r²SCAN above the highest filled one, at this k-point, and the far atoms feel only part of the charge that they do of a hole in the perfect crystal (63% in r²SCAN). So some charge may have fallen towards that hole, or another final state may lie close by, and this shift is less sure.", "r²SCAN": 1.7, "HSE06": 1.87}, {"member": "B_Si–Sn_Si(-1)", "note": "The B has 3 Si at 2.06 Å and 1 Sn at 2.29 Å.", "r²SCAN": -0.11, "HSE06": -0.12, "PBEsol": -0.1}, {"member": "B_Si–Te_Si(+1)", "note": "The B has 3 Si at 2.08 Å and 1 Te at 2.40 Å.", "r²SCAN": 1.51, "HSE06": 1.59, "PBEsol": 1.4}, {"member": "B_i(+1)", "note": "The B has 5 Si at 2.02 to 2.25 Å.", "r²SCAN": 1.74, "HSE06": 1.77, "PBEsol": 1.61}, {"member": "B_i(-1)", "note": "The B has 4 Si at 1.94 to 2.10 Å.", "r²SCAN": -0.55, "HSE06": -0.62, "PBEsol": -0.49}], "agreement": {"margin": 0.1, "all methods": {"on_each_member's_sign": {"agree": 15, "disagree": 0, "too_close_to_tell": 2}, "on_each_pair's_order": {"agree": 124, "disagree": 0, "too_close_to_tell": 12}}, "HSE06 against r²SCAN": {"on_each_member's_sign": {"agree": 16, "disagree": 0, "too_close_to_tell": 1}, "on_each_pair's_order": {"agree": 126, "disagree": 0, "too_close_to_tell": 10}, "mean_difference": 0.0212, "mean_absolute_difference_as_percent_of_the_mean_size": 5.4, "mean_absolute_difference_in_changes_between_members_as_percent_of_their_mean_size": 7.2}, "PBEsol against r²SCAN": {"on_each_member's_sign": {"agree": 14, "disagree": 0, "too_close_to_tell": 2}, "on_each_pair's_order": {"agree": 109, "disagree": 0, "too_close_to_tell": 11}, "mean_difference": -0.035, "mean_absolute_difference_as_percent_of_the_mean_size": 8.1, "mean_absolute_difference_in_changes_between_members_as_percent_of_their_mean_size": 8.9}}}]}